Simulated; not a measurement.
{"formula": "Fr2ZnBr4", "space_group": "P2_1/m", "property": "relaxed structure and formation energy", "method": {"name": "r²SCAN+rVV10", "program": "dft", "known_error": "On compounds with a large volume per atom in our tests, it missed measured formation enthalpies by 0.06 eV per atom and volumes by 1.7% on average."}, "notes": ["DFT took every step of the relaxation. No distortion of lower symmetry was looked for, except any that an order of spins or orbitals brings, so the crystal may be unstable against one.", "The values with spin–orbit coupling rest on a further run, with no atom moved. All the others leave it out.", "The hull is built from a list of measured and predicted phases of these elements, in the same method. Most of those were relaxed by a learned potential and then loosely by DFT, which in a few left the potential's cell as it was.", "A label such as Fr1 counts that element's sites, in the structure's order.", "The formation energy is relative to bcc Fr (a calculated form, as the solid has never been made), hcp Zn and solid Br₂.", "Nearly all the compounds of Fr from which the hull is built are copies of like elements' compounds, so a missing competing phase is likelier than usual.", "Francium has no stable isotope, so this crystal is radioactive.", "The gap of a halide in r²SCAN+rVV10 is typically 25 to 35% too narrow, by our tests.", "With spin–orbit coupling a gap in r²SCAN+rVV10 is usually too narrow, so it needn't be nearer the real one than the gap without."], "caution": "Some of these results are doubtful; see the notes after them.", "structure": {"cell": {"a": 7.249, "b": 7.601, "c": 10.384, "beta": 110.45}, "sites": [["Fr", "2e", 0.1492, 0.25, 0.3926], ["Fr", "2e", 0.3001, 0.25, 0.9712], ["Zn", "2e", 0.6595, 0.25, 0.7645], ["Br", "2e", 0.8263, 0.25, 0.0154], ["Br", "2e", 0.8942, 0.25, 0.6495], ["Br", "4f", 0.4523, 0.5053, 0.7053]], "relaxed_in": "r²SCAN+rVV10", "before_relaxation": {"source": "a guess, made by putting other elements into another crystal's structure, with its cell estimated from like compounds, by learned potentials and a fit to DFT's volumes", "space_group": "P2_1/m", "cell": {"a": 7.664, "b": 7.767, "c": 10.166, "beta": 109.05}, "sites": [["Fr", "2e", 0.1821, 0.25, 0.4097], ["Fr", "2e", 0.2968, 0.25, 0.9638], ["Zn", "2e", 0.683, 0.25, 0.7768], ["Br", "2e", 0.8379, 0.25, 0.0315], ["Br", "2e", 0.9023, 0.25, 0.6479], ["Br", "4f", 0.4812, 0.5006, 0.716]]}}, "values": {"formation_energy_eV_per_atom": -1.641, "energy_above_hull_meV_per_atom": 8, "band_gap_eV": 4.14, "gap_is_direct": true, "least_direct_gap_eV": 4.14, "density_g_per_cm3": 5.15, "volume_Å3_per_atom": 38.3, "magnetic_order": "none", "formation_energy_with_spin_orbit_eV_per_atom": -1.638, "band_gap_with_spin_orbit_eV": 4.02, "least_direct_gap_with_spin_orbit_eV": 4.02, "dimensions_of_bonding": 3, "is_polar": false, "nearest_neighbours_Å": {"Zn–Br": 2.4, "Fr–Br": 3.6}, "neighbours": {"Fr1": "10 Br (8 at 3.74 to 3.86 and 2 at 4.52 Å) and 3 Zn (1 at 4.32 and 2 at 4.54 Å) [1 more Br at 5.12 Å]", "Fr2": "9 Br at 3.60 to 3.92 Å and 1 Zn at 3.91 Å", "Zn": "4 Br (3 at 2.40 and 1 at 2.46 Å) [ZnBr₄ tetrahedron]", "Br1": "1 Zn at 2.46 Å and 5 Fr at 3.62 to 3.92 Å", "Br2": "1 Zn at 2.40 Å and 4 Fr (1 at 3.60, 1 at 3.74 and 2 at 3.83 Å)", "Br3": "1 Zn at 2.40 Å and 5 Fr (4 at 3.71 to 3.86 and 1 at 4.52 Å)"}, "lowest_mixture_of_other_formulas": [{"formula": "Fr3ZnBr5", "space_group": "I4/mcm", "share_of_atoms": 0.643, "formation_energy_eV_per_atom": -1.722, "structure_is_by_analogy": true}, {"formula": "FrZnBr3", "space_group": "C2/m", "share_of_atoms": 0.357, "formation_energy_eV_per_atom": -1.457, "structure_is_by_analogy": true}], "energy_above_that_mixture_meV_per_atom": -13}, "notes_on_the_results": {"notes": ["Started from a learned potential's guess instead, DFT relaxes the crystal into another form, which isn't clearly lower.", "The crystal lies 8 meV per atom above another structure of this formula, one built by analogy with a form of Rb₂ZnBr₄, in space group Pnma. That structure has a formation energy of −1.649 eV per atom and 38.1 Å³ per atom, and is listed with 28 atoms in its primitive cell. On its own mesh of k-points, that structure's gap is 4.3 eV in r²SCAN+rVV10.", "No moments survive from a start with parallel spins.", "The band gap is direct, at Γ."]}, "run_times": {"relaxation_and_ground_state": ["The learned potential PET-MAD, first guess at the structure, which DFT may not use (14 atoms): 10 s on 4 vCPUs (AMD EPYC).", "r²SCAN+rVV10 single point, 2 runs (14 atoms, spin-polarised): 51 s (24 k-points) and 59 s (3×3×3 k-mesh) on 16 vCPUs (Intel Xeon).", "r²SCAN+rVV10 single point (14 atoms, 12 k-points): 39 s on 4 vCPUs (Intel Xeon).", "r²SCAN+rVV10 relaxation, 6 runs (14 atoms): from 18 s (12 k-points, 2 steps) to 92 s (24 k-points, 14 steps) on 16 vCPUs, summing to 5.5 min.", "r²SCAN+rVV10 single point with band energies (14 atoms, 24 k-points, bands at 55 k-points): 30 s on 16 vCPUs (Intel Xeon).", "r²SCAN+rVV10 single point with band energies (14 atoms, 24 k-points, bands at 5 k-points): 81 s on 4 vCPUs (Intel Xeon).", "r²SCAN+rVV10+SOC single point with band energies, 2 runs (14 atoms, 12 k-points): 60 s (bands at 12 k-points) and 23 min (with a search for the band edges over many further k-points) on 16 vCPUs.", "Together these used 8.6 vCPU-hours."]}}